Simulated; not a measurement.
{"formula": "Y6Zn5Sn", "space_group": "Cmmm", "property": "Bader charges", "method": {"name": "r²SCAN, with Bader's analysis of the density", "program": "our DFT code", "known_error": "In our tests on over 100 crystals, our DFT code's and VASP's mean charges of an element differed by 0.01 e in the median, and by about 0.3 e at most, in perchlorates, where our DFT code's match a calculation with all the electrons."}, "notes": ["Sites are numbered by element in the order of the structure's list, and are given only where an element's atoms differ by 0.05 e or more.", "A Bader charge is not an oxidation state: in a salt it's usually smaller, and in an alloy it also counts how the atoms share the space.", "Our own script averages the atoms' charges, and gives any maximum of the density on a bond between two like atoms of a non-metal or metalloid to those atoms.", "Electrons between the atoms, as in an electride, count as an atom's unless the density has a maximum there.", "The values leave out spin–orbit coupling."], "values": {"mean_charges_e": {"Y": 1.48, "Zn": -1.4, "Sn": -1.87}, "charges_of_unlike_sites_e": {"Zn1": -1.35, "Zn2": -1.51, "Zn3": -1.3}, "mean_basin_volumes_Å3": {"Y": 17.7, "Zn": 27.4, "Sn": 36.9}}, "structure": {"cell": {"a": 5.086, "b": 15.332, "c": 7.188}, "sites": [["Y", "4k", 0, 0, 0.2423], ["Y", "8n", 0, 0.3296, 0.2437], ["Zn", "2b", 0.5, 0, 0], ["Zn", "4i", 0, 0.1653, 0], ["Zn", "4j", 0, 0.1749, 0.5], ["Sn", "2c", 0.5, 0, 0.5]], "relaxed_in": "r²SCAN", "starting_structure": "a guess, made by putting other elements into a known structure and scaling its cell"}, "ground_state": {"method": "r²SCAN", "program": "our DFT code", "energy_above_hull_meV_per_atom": 45, "magnetic_order": "none"}, "run_times": {"this_property": ["Our DFT code, r²SCAN single point with Bader charges (12 atoms, 320 k-points): 16 s on 16 vCPUs (AMD EPYC)."]}}